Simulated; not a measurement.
{"property": "cleavage with guests", "host": "AlN", "host_structure": "wurtzite", "plane": "(1 0 -1 0)", "guest": "H between sites", "coverage": "12.95 per nm², which is 2 in 1 of the plane's own cells", "series": ["The cleavage of wurtzite AlN on (1 0 -1 0), with guests between sites, 2 in 1 cell", "The cleavage of wurtzite AlN on (1 0 -1 0), with H between sites"], "definition": "The guests lie in an ordered sheet at the cut. The work of separation is the energy to part the crystal at a cut, per unit area, and so is the sum of the two new faces' energies. The rigid one moves the two sides apart with no atom relaxed, and the traction is its slope with the opening. The relaxed work's change for each guest is the guest's energy on the new face less that in the crystal, which is the segregation energy in Rice and Wang's theory of embrittlement. A negative one weakens the crystal. The number of guests is fixed, as in a fast fracture, and every cell is neutral. The relaxed work takes them from their lowest form in the crystal to their lowest on a face, and the rigid one parts the crystal as it has relaxed around them. The rigid values are those of one cut. The cut one layer further along, or one that leaves the guests on the other half, can be weaker. Other defects of the same atoms in the crystal, such as a guest on a host atom's site, with that atom pushed out, weren't searched, and may be lower. The z axis is the plane's normal, so a slab's upper face is (1 0 -1 0).", "method": "r²SCAN in VASP 6.6.1 (a patched build), on 16 sites that are 10.8 Å thick, in a cell of 3.10 × 4.98 Å, with about 12.5 Å of vacuum once they're apart. The learned potential PET-MAD ranked the plane's cuts, of which r²SCAN's lowest was taken, and searched the clean faces for a reconstruction in this cell. It then relaxed the guest from a grid over the faces and from just under them, with the second on either face or in a molecule, and from the crystal's empty spheres and bonds near the cut, in 635 relaxations. r²SCAN relaxed the lowest forms, and every value and structure here is DFT's. In the crystal the plane's lattice was held, and the cell's lean and height relaxed on the coarser mesh, so the traction at no opening isn't quite zero. The search held that lean, so it may have missed a lower form that needs a slide. The guest was given no moment of its own in its relaxations. Proposed forms in which a layer peels off were left out, since in a metastable crystal they begin another phase. So were clean faces on which the search's heat or hard shakes had put an atom on another element's site, or sunk one metal below another, which takes diffusion. The slab's middle, with 4 of its atoms, was held as in the crystal. The rest was relaxed on 32 k-points, and the energy is on 72 k-points, with Gaussian smearing of 0.1 eV and, where its faces differ, a dipole correction. A relaxation had that only if the slab has a gap and its two vacuum levels differ by over 1 eV. The closed cell has the same points in the plane, and its cut was opened by lengthening its third vector, with fewer points along that as it opens. All values are from plane waves to 600 eV and the PAW datasets Al, N_GW_new and H_GW. Stresses were corrected for the basis's Pulay stress. Moments, parallel on each face, were tried on the atoms that lose bonds, in the rigid cut and in any low slab with a gap under 0.6 eV. A magnetic state is given if it's over 4 meV lower, so where moments are just setting in, a traction can be too high by a few per cent of the peak. PBEsol and r²SCAN+rVV10 repeated the key energies, and the traction at r²SCAN's peak, as single points on its structures, strained to their own lattices, but for r²SCAN+rVV10, which is on r²SCAN's. HSE06 repeated the relaxed work on the unstrained structures and 15 k-points, with r²SCAN's change to the finer mesh added. The other functionals had the starting moments of r²SCAN's magnetic states, and tried no others. Bader's charges are from critic2. Neighbours are listed out to 2.30 Å, or to 1.22 times the nearest one's distance if that is more, and gaps are those on the k-mesh. There is no spin–orbit coupling, zero-point motion or temperature.", "known_errors": "Values of this sort haven't been checked against measurements. In a few tests, a finer k-mesh, a thicker slab or single points in a second code, our DFT code, moved a guest's change in the relaxed work by about 0.01 eV, or under 1% of its cell's work. A harder search of 9 random cases moved none by over 0.01 eV. Those forms are included, but a face, or a guest on a site, may have a lower one too. The changes in the rigid work and the traction depend far more on the guest's form, and on how it lies to the cut: with N in AlN, two equally low forms give the first as 0.0 and −1.0 eV. ", "doubts": ["Some of these results are doubtful; see the notes after them."], "change_in_the_relaxed_work_eV_per_guest": {"r2SCAN": -1.74, "PBEsol": -1.66, "r2SCAN+rVV10": -1.78, "HSE06": -1.73}, "agreement_on_that_change": "The methods agree on the sign. They span 0.12 eV, or 7% of their mean size.", "change_in_the_relaxed_work_percent": {"r2SCAN": -74.5, "PBEsol": -73.2, "r2SCAN+rVV10": -70.7, "HSE06": -76.8}, "change_in_the_rigid_work_eV_per_guest": {"r2SCAN": -2.12, "PBEsol": -1.99, "r2SCAN+rVV10": -2.16}, "change_in_the_peak_traction_percent": {"r2SCAN": -74.4, "PBEsol": -73.3, "r2SCAN+rVV10": -72.9}, "agreement_on_the_traction's_change": "The methods agree on the sign. They span 1.5 percentage points, or 2% of their mean size.", "relaxed_work_of_separation_J_per_m2": {"with_guests": {"r2SCAN": 1.237, "PBEsol": 1.255, "r2SCAN+rVV10": 1.538, "HSE06": 1.082}, "clean": {"r2SCAN": 4.84, "PBEsol": 4.69, "r2SCAN+rVV10": 5.24, "HSE06": 4.67}}, "peak_traction_GPa": {"with_guests": {"r2SCAN": 11.4, "PBEsol": 11.2, "r2SCAN+rVV10": 12.3}, "clean": {"r2SCAN": 44.5, "PBEsol": 42.1, "r2SCAN+rVV10": 45.3}}, "cut": {"bonds_broken_in_the_cell": "2 Al–N of 1.89 Å", "outermost_atoms": "1 Al + 1 N on both faces", "gap_between_its_atomic_planes_ang": 1.79}, "perfect_crystal_r2SCAN": {"space_group": "P6_3mc (186)", "conventional_cell_to_which_the_indices_refer": {"a_ang": 3.105, "c_ang": 4.975, "gamma": 120.0}, "gap_eV": 4.93, "atoms": [{"element": "Al", "neighbours_ang": "3 N at 1.887, 1 N at 1.899", "bader_charge_e": 2.41}, {"element": "N", "neighbours_ang": "3 Al at 1.887, 1 Al at 1.899", "bader_charge_e": -2.41}]}, "guest_in_the_crystal_r2SCAN": {"guests": [{"distance_from_the_cut's_middle_ang": 0.48, "neighbours_ang": "1 N at 1.057, 1 N at 1.971", "bader_charge_e": 0.5}, {"distance_from_the_cut's_middle_ang": 0.02, "neighbours_ang": "1 Al at 1.639, 1 Al at 1.739", "bader_charge_e": -0.81}], "expansion_along_the_normal_ang": 1.14, "slide_of_the_two_halves_past_each_other_ang": 2.54, "gap_eV": 4.05, "starts_on_the_coarser_mesh": [{"start": "one of the search's", "energy_eV": 0.97, "guests": [{"distance_from_the_cut's_middle_ang": 0.09, "neighbours_ang": "1 H at 0.737, 1 N at 1.977, 1 N at 1.996, 1 Al at 2.057, 1 Al at 2.076, 1 N at 2.124, 1 Al at 2.245"}, {"distance_from_the_cut's_middle_ang": 0.04, "neighbours_ang": "1 H at 0.737, 3 Al at 1.870, 1 N at 2.032, 1 N at 2.045, 1 N at 2.141"}]}, {"start": "one of the search's", "energy_eV": 0.97, "guests": [{"distance_from_the_cut's_middle_ang": 0.1, "neighbours_ang": "1 H at 0.737, 1 N at 1.970, 1 N at 1.996, 1 Al at 2.049, 1 Al at 2.077, 1 N at 2.133, 1 Al at 2.256"}, {"distance_from_the_cut's_middle_ang": 0.04, "neighbours_ang": "1 H at 0.737, 3 Al at 1.871, 1 N at 2.031, 1 N at 2.047, 1 N at 2.144"}]}, {"start": "one of the search's", "ended": "as the one given"}, {"start": "a shake of the best", "energy_eV": 0.0}], "structure": {"cell_ang": [[3.105, 0.0, 0.0], [0.0, 4.975, 0.0], [0.0, -2.543, 11.892]], "atoms_ang": ["Al 0.108 -1.441 1.684", "N 0.108 -3.240 1.572", "Al 1.660 -3.831 2.355", "N 1.660 -5.732 2.446", "Al 1.660 -1.379 4.231", "N 1.660 -3.268 4.236", "Al 3.212 -3.857 5.085", "N 3.212 -5.758 5.135", "Al 3.212 -1.384 6.903", "N 3.212 -3.281 6.919", "Al 4.765 -3.877 7.771", "N 4.765 -5.774 7.831", "Al 4.765 -1.407 9.603", "N 4.765 -3.288 9.595", "Al 6.317 -3.895 10.418", "N 6.317 -5.766 10.466", "H 3.212 -0.996 11.503", "H -2.997 -3.341 11.960"]}}, "guest_on_a_face_r2SCAN": {"guests": [{"face": "upper", "height_over_the_host's_outermost_atom_ang": 0.86, "neighbours_ang": "1 N at 1.024", "bader_charge_e": 0.42}, {"face": "upper", "height_over_the_host's_outermost_atom_ang": 1.52, "neighbours_ang": "1 Al at 1.591", "bader_charge_e": -0.74}], "slab_gap_eV": 3.7, "ionisation_energy_of_the_highest_filled_level_which_may_be_a_surface_state_eV": {"upper_face": 6.95, "lower_face": 5.99}, "starts_on_the_coarser_mesh": [{"start": "one of the search's", "ended": "as the one given"}, {"start": "a shake of the best", "energy_eV": 0.0}, {"start": "the parted crystal", "energy_eV": 0.02, "guests": [{"face": "upper", "height_over_the_host's_outermost_atom_ang": 0.86, "neighbours_ang": "1 N at 1.024"}, {"face": "upper", "height_over_the_host's_outermost_atom_ang": 1.52, "neighbours_ang": "1 Al at 1.592"}]}], "structure": {"cell_ang": [[3.105, 0.0, 0.0], [0.0, 4.975, 0.0], [0.0, 0.0, 21.5]], "atoms_ang": ["Al 0.000 0.869 6.567", "N 0.000 -2.379 6.307", "Al 1.553 -1.788 7.025", "N 1.553 -4.870 7.105", "Al 1.553 -0.032 9.017", "N 1.553 -1.901 8.981", "Al 3.105 -2.476 9.835", "N 3.105 -4.375 9.835", "Al 3.105 0.011 11.628", "N 3.105 -1.887 11.628", "Al 4.658 -2.469 12.527", "N 4.658 -4.372 12.523", "Al 4.658 -0.013 14.302", "N 4.658 -1.886 14.314", "Al 6.210 -2.443 15.256", "N 6.210 -4.352 15.155", "H 3.105 5.245 16.115", "H 0.000 3.010 16.773"]}}, "clean_slab_r2SCAN": {"slab_gap_eV": 3.53, "ionisation_energy_of_the_highest_filled_level_which_may_be_a_surface_state_eV": 5.94, "largest_move_from_the_crystal's_sites_ang": 0.91}, "rigid_opening_with_guests_r2SCAN": {"columns": ["opening_ang", "energy_J_per_m2", "traction_GPa", "gap_eV"], "rows": ["0 | 0.0 | 0.21 | 4.05", "0.25 | 0.15 | 9.85 | 3.93", "0.45 | 0.367 | 11.4 | 3.76", "0.65 | 0.589 | 10.7 | 3.59", "0.9 | 0.832 | 8.73 | 3.4", "1.4 | 1.166 | 4.94 | 3.09", "2.2 | 1.412 | 1.79 | 2.87", "apart | 1.609 | – | 1.21"]}, "rigid_opening_clean_r2SCAN": {"columns": ["opening_ang", "energy_J_per_m2", "traction_GPa", "gap_eV"], "rows": ["0 | 0.0 | 0.0 | 4.93", "0.25 | 0.578 | 38.1 | 4.64", "0.45 | 1.426 | 44.5 | 4.36", "0.65 | 2.302 | 42.3 | 4.01", "0.9 | 3.273 | 35.0 | 3.47", "1.4 | 4.626 | 19.7 | 2.49", "2.2 | 5.569 | 6.28 | 1.83", "apart | 6.005 | – | 1.72"]}, "notes_on_the_results": {"doubts": ["The clean slab's relaxation reaches its held middle, whose bonds changed by up to 1.5% and whose forces reach 0.5 eV/Å. So a thicker slab may give a lower work."]}, "run_times": ["r²SCAN relaxation of the crystal, in VASP (4 atoms): 196 s on 16 vCPUs (AMD EPYC).", "a search of cuts and their faces on the learned potential PET-MAD (16 atoms): 125 s on 16 vCPUs (AMD EPYC).", "r²SCAN relaxation of a slab, in VASP, 6 runs (16 to 18 atoms): 141 to 557 s each on 16 vCPUs (AMD EPYC, Intel Xeon).", "r²SCAN relaxation of a slab, from a shake, in VASP, 3 runs (16 to 18 atoms): 346 to 504 s each on 16 vCPUs (AMD EPYC).", "a search of faces in a wider cell on the learned potential PET-MAD (16 atoms): 206 s on 16 vCPUs (AMD EPYC).", "a search of a guest's sites on the learned potential PET-MAD (16 atoms): 254 s on 16 vCPUs (AMD EPYC).", "r²SCAN single point of the closed cell, in VASP, 5 runs (16 to 18 atoms): 18 to 101 s each on 16 vCPUs (AMD EPYC, Intel Xeon).", "r²SCAN single point of a slab, in VASP, 7 runs (16 to 18 atoms): 58 to 514 s each on 16 vCPUs (AMD EPYC, Intel Xeon).", "r²SCAN single point of a partly opened cut, in VASP, 12 runs (16 to 18 atoms): 60 to 187 s each on 16 vCPUs (AMD EPYC, Intel Xeon).", "PBEsol relaxation of the crystal, in VASP (4 atoms): 38 s on 16 vCPUs (AMD EPYC).", "PBEsol single point of the closed cell, in VASP, 2 runs (16 to 18 atoms): 27 to 56 s each on 16 vCPUs (AMD EPYC, Intel Xeon).", "PBEsol single point of a slab, in VASP, 4 runs (16 to 18 atoms): 83 to 107 s each on 16 vCPUs (AMD EPYC, Intel Xeon).", "PBEsol single point of a partly opened cut, in VASP, 2 runs (16 to 18 atoms): 44 to 86 s each on 16 vCPUs (AMD EPYC).", "r²SCAN+rVV10 single point of the closed cell, in VASP, 2 runs (16 to 18 atoms): 51 to 117 s each on 16 vCPUs (AMD EPYC, Intel Xeon).", "r²SCAN+rVV10 single point of a slab, in VASP, 4 runs (16 to 18 atoms): 156 to 233 s each on 16 vCPUs (AMD EPYC).", "r²SCAN+rVV10 single point of a partly opened cut, in VASP, 2 runs (16 to 18 atoms): 116 to 164 s each on 16 vCPUs (AMD EPYC, Intel Xeon).", "HSE06 single point of the closed cell, in VASP, 2 runs (16 to 18 atoms): 97 to 166 s each on 32 vCPUs (AMD EPYC).", "HSE06 single point of a slab, in VASP, 2 runs (16 to 18 atoms): 137 to 250 s each on 32 vCPUs (AMD EPYC, Intel Xeon).", "a search of a guest's sites in the crystal on the learned potential PET-MAD (16 atoms): 175 s on 16 vCPUs (Intel Xeon).", "r²SCAN relaxation of the crystal with its guest, in VASP, 3 runs (18 atoms): 346 to 1,133 s each on 16 vCPUs (AMD EPYC).", "r²SCAN relaxation of the crystal with its guest, from a shake, in VASP (18 atoms): 417 s on 16 vCPUs (AMD EPYC)."]}